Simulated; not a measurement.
{"series": "Ordered monolayers: R–PO(OH)₂ → RPO₃H* + ½ H₂; bare Ni(111); 2.75 molecules per nm²", "what_changes": "the tail", "about": "These values are gathered from the members' own records, and the series may have further members that aren't given here. A pair of members is compared in the methods that have both. The methods disagree on it if two put it in opposite orders, each by more than any stated margin, and it's otherwise too close to tell if one is within that margin. Signs are counted likewise. A percentage is null where the mean size is within the margin. Agreement between methods doesn't show that they're right.", "quantities": [{"quantity": "the energy of the equation, per molecule, in eV", "methods_and_checks": ["Plane-wave PAW DFT in VASP 6.6.1, at 0 K with no vibrations. rev-vdW-DF2 relaxed the structures, and r²SCAN+rVV10, optB88-vdW and BEEF-vdW are single points on those. These calculations missed our marks against measured monolayers, as their changes of work function are off by 69 to 87%, mostly too negative, and their energies are unchecked. A second, harder search of 55 random layers found a packing over 0.1 eV lower for 3 of them, by up to 0.3 eV (16%). It moved their changes of work function, which depend strongly on the packing, by about 0.14 eV (12%) on average, and by up to 1.6 eV."], "members": [{"member": "R = pentafluorophenyl", "note": "r²SCAN+rVV10 gave no energy, since one of its runs didn't converge, lost its magnetism or stopped. A ring has leant over, and binds the metal through its own carbons, so its values are unlike an upright layer's, which in BEEF-vdW is often the lower.", "rev-vdW-DF2": -1.66, "optB88-vdW": -1.79, "BEEF-vdW": -0.53}, {"member": "R = 1H,1H,2H,2H-perfluorodecyl", "rev-vdW-DF2": -1.81, "r²SCAN+rVV10": -2.36, "optB88-vdW": -2.35, "BEEF-vdW": -1.61}], "agreement": {"margin": 0.1, "all methods": {"on_each_member's_sign": {"agree": 2, "disagree": 0}, "on_each_pair's_order": {"agree": 1, "disagree": 0}}, "optB88-vdW against rev-vdW-DF2": {"on_each_member's_sign": {"agree": 2, "disagree": 0}, "on_each_pair's_order": {"agree": 1, "disagree": 0}, "mean_difference": -0.335, "mean_absolute_difference_as_percent_of_the_mean_size": 19.3, "mean_absolute_difference_in_changes_between_members_as_percent_of_their_mean_size": 273.3}, "BEEF-vdW against rev-vdW-DF2": {"on_each_member's_sign": {"agree": 2, "disagree": 0}, "on_each_pair's_order": {"agree": 1, "disagree": 0}, "mean_difference": 0.665, "mean_absolute_difference_as_percent_of_the_mean_size": 38.3, "mean_absolute_difference_in_changes_between_members_as_percent_of_their_mean_size": 620.0}}}, {"quantity": "the change of work function, in eV", "methods_and_checks": ["Plane-wave PAW DFT in VASP 6.6.1, at 0 K with no vibrations. rev-vdW-DF2 relaxed the structures, and r²SCAN+rVV10, optB88-vdW and BEEF-vdW are single points on those. These calculations missed our marks against measured monolayers, as their changes of work function are off by 69 to 87%, mostly too negative, and their energies are unchecked. A second, harder search of 55 random layers found a packing over 0.1 eV lower for 3 of them, by up to 0.3 eV (16%). It moved their changes of work function, which depend strongly on the packing, by about 0.14 eV (12%) on average, and by up to 1.6 eV."], "members": [{"member": "R = pentafluorophenyl", "note": "r²SCAN+rVV10 gave no energy, since one of its runs didn't converge, lost its magnetism or stopped. A ring has leant over, and binds the metal through its own carbons, so its values are unlike an upright layer's, which in BEEF-vdW is often the lower.", "rev-vdW-DF2": 0.71, "optB88-vdW": 0.76, "BEEF-vdW": 0.93}, {"member": "R = 1H,1H,2H,2H-perfluorodecyl", "rev-vdW-DF2": -0.03, "r²SCAN+rVV10": 0.05, "optB88-vdW": 0.01, "BEEF-vdW": 0.13}], "agreement": {"margin": 0.3, "all methods": {"on_each_member's_sign": {"agree": 1, "disagree": 0, "too_close_to_tell": 1}, "on_each_pair's_order": {"agree": 1, "disagree": 0}}, "optB88-vdW against rev-vdW-DF2": {"on_each_member's_sign": {"agree": 1, "disagree": 0, "too_close_to_tell": 1}, "on_each_pair's_order": {"agree": 1, "disagree": 0}, "mean_difference": 0.045, "mean_absolute_difference_as_percent_of_the_mean_size": 12.2, "mean_absolute_difference_in_changes_between_members_as_percent_of_their_mean_size": 1.4}, "BEEF-vdW against rev-vdW-DF2": {"on_each_member's_sign": {"agree": 1, "disagree": 0, "too_close_to_tell": 1}, "on_each_pair's_order": {"agree": 1, "disagree": 0}, "mean_difference": 0.19, "mean_absolute_difference_as_percent_of_the_mean_size": 51.4, "mean_absolute_difference_in_changes_between_members_as_percent_of_their_mean_size": 8.1}}}]}